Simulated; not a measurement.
{"series": "Light impurities in MoSi₂, at Si vacancies", "what_changes": "the guest", "about": "These values are gathered from the members' own records, and the series may have further members that aren't given here. A pair of members is compared in the methods that have both. The methods disagree on it if two put it in opposite orders, each by more than any stated margin, and it's otherwise too close to tell if one is within that margin. Signs are counted likewise. A percentage is null where the mean size is within the margin. Agreement between methods doesn't show that they're right.", "quantities": [{"quantity": "the static solution energy from the guest's element, with the removed atom going to its own pure element, in eV", "methods_and_checks": ["Calculated in VASP, in an ideal crystal, at r²SCAN's structures, which began from learned potentials' searches. The other methods are single points. We found no sound measurement for this sort of guest and host, so these values are unchecked."], "members": [{"member": "H", "note": "The guest's element is taken as H₂ gas. Its own record lists a doubt.", "r²SCAN": 1.97, "r²SCAN+rVV10": 2.05, "PBEsol": 2.07, "RPBE": 1.97}, {"member": "He", "note": "The guest's element is taken as He gas. Its own record lists a doubt.", "r²SCAN": 4.02, "r²SCAN+rVV10": 4.13, "PBEsol": 4.32, "RPBE": 4.1}, {"member": "B", "note": "The guest's element is taken as α-rhombohedral B. Its own record lists a doubt.", "r²SCAN": 1.64, "r²SCAN+rVV10": 1.66, "PBEsol": 1.72, "RPBE": 1.56}, {"member": "N", "note": "The guest's element is taken as N₂ gas. Its own record lists a doubt.", "r²SCAN": 3.23, "r²SCAN+rVV10": 3.19, "PBEsol": 3.27, "RPBE": 3.49}, {"member": "O", "note": "The guest's element is taken as O₂ gas. Its own record lists a doubt.", "r²SCAN": 1.46, "r²SCAN+rVV10": 1.46, "PBEsol": 1.52, "RPBE": 1.62}, {"member": "F", "note": "The guest's element is taken as F₂ gas. Its own record lists a doubt.", "r²SCAN+rVV10": 0.54, "PBEsol": 0.87, "RPBE": 0.85}, {"member": "P", "note": "The guest's element is taken as P₂ gas, which is not its standard state. Its own record lists a doubt.", "r²SCAN": -0.67, "r²SCAN+rVV10": -0.84, "PBEsol": -0.92, "RPBE": -0.34}, {"member": "S", "note": "The guest's element is taken as S₂ gas, which is not its standard state. Its own record lists a doubt.", "r²SCAN": 1.02, "r²SCAN+rVV10": 0.84, "PBEsol": 0.62, "RPBE": 1.26}, {"member": "Cl", "note": "The guest's element is taken as Cl₂ gas. Its own record lists a doubt.", "r²SCAN": 3.7, "r²SCAN+rVV10": 3.56, "PBEsol": 3.35, "RPBE": 3.78}, {"member": "Br", "note": "The guest's element is taken as Br₂ gas, which is not its standard state. In the lowest interstitial at least one of the host's atoms has left its own site, which may take a high barrier. The values assume that such an atom stays near, though it may go off altogether and leave the guest with a vacancy. Its own record lists a doubt.", "r²SCAN": 4.51, "r²SCAN+rVV10": 4.33, "PBEsol": 3.96, "RPBE": 4.54}, {"member": "I", "note": "The guest's element is taken as I₂ gas, which is not its standard state. Its own record lists a doubt.", "r²SCAN": 5.37, "r²SCAN+rVV10": 5.13, "PBEsol": 4.72, "RPBE": 5.39}]}, {"quantity": "the static binding energy of an interstitial guest to the vacancy, positive where they attract, in eV", "methods_and_checks": ["Calculated in VASP, in an ideal crystal, at r²SCAN's structures, which began from learned potentials' searches. The other methods are single points. We found no sound measurement for this sort of guest and host, so these values are unchecked."], "members": [{"member": "H", "note": "Its own record lists a doubt.", "r²SCAN+rVV10": 1.65, "PBEsol": 1.5, "RPBE": 1.46}, {"member": "He", "note": "Its own record lists a doubt.", "r²SCAN": 4.18, "r²SCAN+rVV10": 4.19, "PBEsol": 3.67, "RPBE": 3.69}, {"member": "B", "note": "Its own record lists a doubt.", "r²SCAN+rVV10": 2.92, "PBEsol": 2.93, "RPBE": 2.62}, {"member": "N", "note": "Its own record lists a doubt.", "r²SCAN": 2.22, "r²SCAN+rVV10": 2.29, "PBEsol": 1.93, "RPBE": 1.8}, {"member": "O", "note": "Its own record lists a doubt.", "r²SCAN+rVV10": 2.12, "PBEsol": 1.99, "RPBE": 1.96}, {"member": "F", "note": "Its own record lists a doubt.", "r²SCAN": 4.18, "r²SCAN+rVV10": 4.28, "PBEsol": 4.25, "RPBE": 4.05}, {"member": "P", "note": "Its own record lists a doubt.", "r²SCAN": 7.79, "r²SCAN+rVV10": 7.93, "PBEsol": 7.76, "RPBE": 7.18}, {"member": "S", "note": "Its own record lists a doubt.", "r²SCAN": 7.25, "r²SCAN+rVV10": 7.4, "PBEsol": 7.26, "RPBE": 6.67}, {"member": "Cl", "note": "Its own record lists a doubt.", "r²SCAN": 6.92, "r²SCAN+rVV10": 7.07, "PBEsol": 6.79, "RPBE": 6.35}, {"member": "Br", "note": "In the lowest interstitial at least one of the host's atoms has left its own site, which may take a high barrier. The values assume that such an atom stays near, though it may go off altogether and leave the guest with a vacancy. Its own record lists a doubt.", "r²SCAN": 7.16, "r²SCAN+rVV10": 7.33, "PBEsol": 7.39, "RPBE": 6.71}, {"member": "I", "note": "Its own record lists a doubt.", "r²SCAN": 7.57, "r²SCAN+rVV10": 7.74, "PBEsol": 7.63, "RPBE": 6.92}]}]}